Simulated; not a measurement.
{"series": "Knocking atoms off bare Cu(110), then modified (added Br: 8 in the cell, or 11.2 per nm²), along the normal", "what_changes": "the kicked atoms", "about": "These values are gathered from the members' own records, and the series may have further members that aren't given here. A pair of members is compared in the methods that have both. The methods disagree on it if two put it in opposite orders, each by more than any stated margin, and it's otherwise too close to tell if one is within that margin. Signs are counted likewise. A percentage is null where the mean size is within the margin. Agreement between methods doesn't show that they're right.", "quantities": [{"quantity": "the frozen removal energy, in eV", "methods_and_checks": ["In VASP, on few k-points. The energy to take the kicked atoms far away with every atom frozen, theirs and the slab's, as single points on the r²SCAN structure. The slab and the free atoms are each neutral, and each the lowest that a few starting spins led to. The other methods start from r²SCAN's electronic states, and only rVV10 has long-range dispersion. Nothing relaxes, so it's more than a desorption energy. It can't be measured."], "members": [{"member": "Br from atom 66, with 4 bonds to Cu", "r²SCAN": 3.37, "r²SCAN+rVV10": 3.64, "PBEsol": 3.56, "RPBE": 2.42}, {"member": "Br from atom 69, with 2 bonds to Cu", "r²SCAN": 3.7, "r²SCAN+rVV10": 3.84, "PBEsol": 3.9, "RPBE": 3.1}], "agreement": {"margin": 0.1, "all methods": {"on_each_member's_sign": {"agree": 2, "disagree": 0}, "on_each_pair's_order": {"agree": 1, "disagree": 0}}, "r²SCAN+rVV10 against r²SCAN": {"on_each_member's_sign": {"agree": 2, "disagree": 0}, "on_each_pair's_order": {"agree": 1, "disagree": 0}, "mean_difference": 0.205, "mean_absolute_difference_as_percent_of_the_mean_size": 5.8, "mean_absolute_difference_in_changes_between_members_as_percent_of_their_mean_size": 39.4}, "PBEsol against r²SCAN": {"on_each_member's_sign": {"agree": 2, "disagree": 0}, "on_each_pair's_order": {"agree": 1, "disagree": 0}, "mean_difference": 0.195, "mean_absolute_difference_as_percent_of_the_mean_size": 5.5, "mean_absolute_difference_in_changes_between_members_as_percent_of_their_mean_size": 3.0}, "RPBE against r²SCAN": {"on_each_member's_sign": {"agree": 2, "disagree": 0}, "on_each_pair's_order": {"agree": 1, "disagree": 0}, "mean_difference": -0.775, "mean_absolute_difference_as_percent_of_the_mean_size": 21.9, "mean_absolute_difference_in_changes_between_members_as_percent_of_their_mean_size": 106.1}}}]}